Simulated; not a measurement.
{"property": "nucleation of a metal on a surface: a small cluster, flat against heaped", "metal": "Bi", "atoms": 3, "substrate": "monolayer 1T-SnS₂", "series": ["Bi clusters on monolayer 1T-SnS₂, by the number of atoms", "Clusters of 3 atoms on monolayer 1T-SnS₂, by the metal", "Clusters of 3 Bi atoms, by the substrate"], "slab": "It's one free-standing layer. Its cell has 48 atoms.", "method": "Plane-wave PAW DFT, with a dipole correction, a 2×2 k-mesh and 0.03 eV of Gaussian smearing, from which the energies are extrapolated to none. r²SCAN+rVV10 (cutoff 450 eV) chose the structures. PBEsol (420 eV) and rev-vdW-DF2 (420 eV) relaxed those again wherever they give a value, with no wider search. Each of these has its own lattice constant. In the DFT code each final energy had a search for lower electronic states with collinear spins, which doesn't try every magnetic order. There is no spin–orbit, zero-point or thermal term, and no vibrations were calculated. The free atom is in each method's lowest state, which needn't be the real atom's.", "search": "The learned potentials PET-MAD-S v1.6.0 and PET-OMat-S v1.0.0 (with D3) and a third one relaxed 454 random, grown and altered starts, some of them as deep as the lone adatom, and any that split or came within 4.3 Å of its periodic image was dropped. r²SCAN+rVV10 at 450 eV on a 1×1 k-mesh shifted off Γ began to relax 22 of their low structures, and went on with 9, of which 3 had the full settings. A potential also chose some of the relaxations' steps, but every structure here ends on DFT's own forces (at most 0.06 eV/Å, or 0.08 in the other relaxed methods). The lone adatom was relaxed from a structure that another search had found.", "definitions": "A cluster is heaped if an atom sits on top of others, or stands over 1.2 Å above one and clearly further from the slab, so an upright one counts. Any other is called flat, and can be tilted, puckered or even three-dimensional. Either may be a saddle. One under which a bond of the slab has parted counts apart, as reacted. Reactions, alloying and defects weren't searched for. But for their difference, the energies are of the lower of flat and heaped, and a positive binding is a gain.", "known_errors": "This method missed our own marks against measurements. In r²SCAN+rVV10, dimers' binding on metals had a median error of 47% (0.09 eV; always guessing the measured median gives 34%), too strong in 6 of 14, with the right sign in 10 of 11 changes over 0.1 eV. Lone atoms' binding, nearly all on metals, had a median error of 26% (0.53 eV; always guessing the measured median gives 15%), too strong in 21 of 26, with the right sign in 48 of 62 changes over 0.1 eV. Whether the flat cluster of six is the lower gave the observed wetting in 50 of 59 pairs, and wrongly said 'wets' in 9 and 'does not wet' in 0, while guessing that metals alone are wetted gets 50. No nitride, silica or passivated face was among these. A search of twice the effort from another seed, on 25 random pairs of this sort, ended over 0.1 eV lower for 8 of 129 structures and as much higher for 1 (by at most 1.2 eV, or 11% of that one's binding against free atoms). It found 6 forms that the first hadn't, and missed 3. With a denser mesh (and a metal one layer thicker) or a wider sheet, the binding per atom of 12 clusters of four against free atoms moved by at most 0.09 eV (2%). Heaped less flat moved by at most 0.11 eV (10% of its mean size), but for one case whose new search missed the lowest heap, by 2.0 eV.", "doubts": ["Some of these results are doubtful; see the notes after them."], "energies_eV": {"heaped less flat, for the whole cluster (positive if flat is lower)": {"r²SCAN+rVV10": 1.04, "PBEsol": 0.96, "rev-vdW-DF2": 0.91}, "binding per atom, against lone adatoms": {"r²SCAN+rVV10": 1.0, "PBEsol": 0.61}, "binding of the last atom, against a lone adatom": {"r²SCAN+rVV10": 2.08, "PBEsol": 1.4}, "binding per atom, against free atoms": {"r²SCAN+rVV10": 1.85, "PBEsol": 2.28, "rev-vdW-DF2": 2.26}}, "agreement_on_the_sign": {"heaped less flat, for the whole cluster (positive if flat is lower)": "all 3 methods agree", "binding per atom, against lone adatoms": "all 2 methods agree"}, "structures_in_r²SCAN+rVV10": {"surface_cell_ang": [[14.62, 0.0], [7.31, 12.66]], "flat": {"shape": "planar", "raised_atoms": 0, "distances_between_neighbours_ang": [2.86, 2.89, 2.93], "each_atom's_nearest_in_the_slab_ang": ["S 2.82", "S 3.57", "S 2.97"], "heights_over_the_clean_slab's_highest_atom_but_H_ang": [2.73, 3.4, 2.86], "largest_move_of_a_slab_atom_but_H_ang": 0.12, "bader_charge_e": 0.69, "atoms'_Hirshfeld_moments_muB": [0.0, 0.0, 0.0], "moment_of_the_cell_muB": 0.0, "work_function_eV": 4.39, "binding_within_the_cluster_lifted_off_and_frozen_eV": 4.36, "binding_of_that_frozen_cluster_to_the_slab_eV": 1.2, "distance_to_its_periodic_image_ang": 11.7, "atoms_from_its_middle_ang": ["Bi 0.04 -1.67 -0.27", "Bi 1.38 0.81 0.40", "Bi -1.43 0.86 -0.13"], "nearest_slab_atoms_ang": ["S 0.41 -1.67 -3.06", "S -1.40 1.47 -3.04"]}, "heaped": {"shape": "planar", "raised_atoms": 1, "distances_between_neighbours_ang": [2.84, 2.85], "each_atom's_nearest_in_the_slab_ang": ["S 4.32", "S 2.57", "S 2.57"], "heights_over_the_clean_slab's_highest_atom_but_H_ang": [3.87, 2.41, 2.44], "largest_move_of_a_slab_atom_but_H_ang": 0.19, "bader_charge_e": 0.75, "atoms'_Hirshfeld_moments_muB": [0.0, 0.0, 0.0], "moment_of_the_cell_muB": 0.0, "work_function_eV": 4.5, "binding_within_the_cluster_lifted_off_and_frozen_eV": 3.34, "binding_of_that_frozen_cluster_to_the_slab_eV": 1.17, "distance_to_its_periodic_image_ang": 9.8, "atoms_from_its_middle_ang": ["Bi 0.00 -0.08 0.96", "Bi -2.44 -0.18 -0.50", "Bi 2.44 0.26 -0.46"], "nearest_slab_atoms_ang": ["S -1.81 0.15 -2.97", "S 1.81 0.16 -2.96"]}}, "lone_adatom": {"binding_against_the_free_atom_eV": {"r²SCAN+rVV10": 0.85, "PBEsol": 1.67}, "in_r²SCAN+rVV10": {"each_atom's_nearest_in_the_slab_ang": ["S 2.67, S 2.67, S 2.67, Sn 2.86"], "heights_over_the_clean_slab's_highest_atom_but_H_ang": [0.85], "largest_move_of_a_slab_atom_but_H_ang": 0.56, "bader_charge_e": 1.01, "atoms'_Hirshfeld_moments_muB": [0.0], "moment_of_the_cell_muB": 0.0, "work_function_eV": 4.75}}, "free_atom's_unpaired_electrons": {"r²SCAN+rVV10": 3.0, "PBEsol": 3.0, "rev-vdW-DF2": 3.0, "HSE06+D3(BJ)": 3.0}, "clean_slab_in_r²SCAN+rVV10": {"band_edges_from_the_vacuum_on_a_3x3_mesh_through_Gamma_eV": [-7.12, -5.16]}, "other_runs": "Those of the lone adatom, the clean slab and the other references are in this pair's record of two atoms, and each smaller cluster's in its own.", "notes_on_the_results": {"doubts": ["The program questioned the state or energy of the lone adatom in HSE06+D3(BJ) (excitonic_instability)."]}, "run_times": ["relaxations with a learned potential, and not DFT, 4 runs (51 atoms): 1 to 14 s each on one shared H100.", "search for a cluster's structures on the learned potential PET-MAD-S v1.6.0 (51 atoms): 188 s on 8 vCPUs (Intel Xeon).", "search for a cluster's structures on the learned potential PET-OMat-S v1.0.0 (51 atoms): 126 s on 8 vCPUs (Intel Xeon).", "r²SCAN+rVV10 points of a first look at a cluster, in the DFT code, 7 runs (51 atoms): 11 to 15 s each on one H100.", "r²SCAN+rVV10 points of a first look at a cluster (first steps chosen on PET-MAD-S v1.6.0, corrected to them), in the DFT code, 7 runs (51 atoms): 18 to 46 s each on one H100.", "r²SCAN+rVV10 points of a first look at a cluster (first steps chosen on PET-OMat-S v1.0.0, corrected to them), in the DFT code, 8 runs (51 atoms): 17 to 27 s each on one H100.", "r²SCAN+rVV10 points that relax a cluster (first steps chosen on PET-MAD-S v1.6.0, corrected to them), in the DFT code, 4 runs (51 atoms): 15 to 52 s each on one H100.", "r²SCAN+rVV10 points that relax a cluster (first steps chosen on PET-OMat-S v1.0.0, corrected to them), in the DFT code, 2 runs (51 atoms): 15 to 17 s each on one H100.", "r²SCAN+rVV10 points that relax a cluster, in the DFT code, 3 runs (51 atoms): 9 to 21 s each on one H100.", "r²SCAN+rVV10 points that relax a cluster, with the search for lower states (first steps chosen on PET-OMat-S v1.0.0, corrected to them), in the DFT code, 2 runs (51 atoms): 24 to 35 s each on one H100.", "r²SCAN+rVV10 points that relax a cluster, with the search for lower states (first steps chosen on PET-MAD-S v1.6.0, corrected to them), in the DFT code (51 atoms): 34 s on one H100.", "search for a cluster's structures at the lone adatom's depth, on the learned potential PET-MAD-S v1.6.0 (51 atoms): 77 s on 16 vCPUs (AMD EPYC).", "search for a cluster's structures at the lone adatom's depth, on the learned potential PET-OMat-S v1.0.0 (51 atoms): 48 s on 16 vCPUs (Intel Xeon).", "PBEsol points that relax a cluster, with the search for lower states (first steps chosen on PET-OMat-S v1.0.0, corrected to them), in the DFT code, 2 runs (51 atoms): 17 to 18 s each on one H100.", "rev-vdW-DF2 points that relax a cluster, with the search for lower states (first steps chosen on PET-OMat-S v1.0.0, corrected to them), in the DFT code, 2 runs (51 atoms): 19 to 20 s each on one H100.", "r²SCAN+rVV10 single points of a cluster lifted off its slab, with the search for lower states, in the DFT code, 2 runs (3 atoms): 9 to 10 s each on one H100."]}